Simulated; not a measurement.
{"film": "amorphous InGaZnO₄ of low density (5.53 g/cm³)", "defect": "one F in place of an O", "series": "F atoms in place of O in amorphous InGaZnO₄ of low density (5.53 g/cm³), from site to site", "method": "Plane-wave PAW DFT in our DFT code, at the one k-point (¼, ¼, ¼) and at the film's own fixed lattice. r²SCAN found the structures, with the middle of a smooth cutoff at 330 eV in the searches and then at 540 eV. HSE06, DD-PBE0 and HISS are single points at those structures, at 510 eV. DD-PBE0 has 1/ε∞ = 0.292 of exact exchange, by the film's calculated ε∞, and HISS is a double range-separated hybrid. An even number of electrons was relaxed without spin, and then tested for a lower magnetic state in r²SCAN, but not in the hybrids. \"HSE06, relaxed\" is no single point, but has each structure converged again in HSE06. At each charge DFT relaxed starting structures about the site. Where a first round of those gave a form of the wanted sort, with an even number of electrons, a learned potential proposed more. The lowest form of that sort was taken, which needn't be the lowest in the cell. Where hops were searched, it then settled, step by step, into any lower minimum that it reaches with its charge kept, either over less than 0.2 eV or, if that minimum is no hop away, by a way no higher than its lowest hop. The film wasn't annealed about it. At +1 it's the ion F⁻ at the chosen O's site, or within 2.5 Å of it. At −1, r²SCAN searched for a form that traps two further electrons on metals, of which one lies within 4.2 Å of that site or of the ion. Where there is none, or the level (+1/−1) lies over the conduction edge, it's a shallow donor as far as this search shows, and any such trap is at most metastable. Its starts had the ion at or beside its site, so that form and level are for an ion that has had no time to diffuse away. Parting into a neutral vacancy and a distant ion is often lower, and is estimated apart, where both were calculated. That adds the vacancy's formation energy to that of the added ion that is its cell's lowest in r²SCAN, with no interaction or barrier. Charge 0 wasn't searched, since all three traps of one electron that we tested gave it to the band in a larger cell. A hop moves the defect by over 1.5 Å, or changes which anions are bonded to each other. It keeps its charge all the way, and in r²SCAN has a barrier back of at least 0.15 eV. Ways on which the charge leaves for a band weren't aimed at, and don't count. A move of under 2.5 Å counts only if the ion both loses a metal and gains one. Changing places with an O was hardly searched. A hop may only cross the void that it's in, and leaving that can take several times as much, so the lowest doesn't show how mobile it is. Its hops were aimed at places between the film's atoms. Most leave its own site vacant, though an O may move in. Those by way of a second vacancy, which may be far lower, weren't searched. A hop's barrier is r²SCAN's highest saddle over the start, with no zero-point energy or correction for images. Where it has several, those within 0.1 eV of that one were tested too, and some lower ones, as where its prefactor is large. Its rate adds the waiting time over any of them that lengthens the wait by a quarter or more in some method. An untested one may still be the slowest. A rate is along that one way, and counts no time in any minimum but the start. A hop's end may fall further. A single hop may be undone, so these aren't the activation energies of diffusion. Climbing-image nudged elastic bands (NEBs) ran towards the likeliest neighbouring minima. A saddle was sought at each hump, and any that converged was relaxed down both sides, until saddles, or NEBs with no hump, joined the two ends, or a few rounds had run. The lowest hops found are given, with each sort of end in turn. Rates are from harmonic transition-state theory with quantum modes and no thermal expansion, times Skodje and Truhlar's tunnelling factor for a parabolic barrier. A prefactor is one saddle's rate divided by exp(−barrier/kT), so it includes the zero-point energy, which the barrier leaves out. Every method's rate has r²SCAN's prefactor, in which any other mode within 15 cm⁻¹ of zero counts as 15. The modes are the whole cell's, at the lower cutoff. Structures and charges are r²SCAN's. A way that was still unjoined after a few rounds of NEBs was dropped, unless those put it under every joined hop, in which case more were run. In, Ga and Zn count as bonded to O, F or N within 2.65, 2.35 and 2.5 Å, and to Cl within 0.35 more. Two anions are bonded within 2.1 Å, or 2.3 with Cl. A metal's count of O leaves out an added O₂. Its bond to O is broken or made if it passes that length by 0.15 Å on both sides.", "film's_making": "The film is modelled by 8 cubic, periodic and stoichiometric cells of 168 atoms, with no surface and no hydrogen of their own. A learned potential cooled each from a melt, at 10 K/ps from 1,900 to 700 K, in a swollen box that it then released, which left it less dense, with wider voids. r²SCAN relaxed the cells to zero pressure, though a cube keeps a shear stress of about 1 GPa, and aged them: it put a vacancy (neutral, and +2) or a proton at each O, or a hydride beside each metal atom, relaxed, undid that and relaxed again, and kept any form that was over 0.04 eV lower with no O–O or metal–metal bond. A wider search can still find lower ones. A sputtered or ALD film isn't made so, and its structure may differ.", "known_errors": "At 14 sites of seven such defects in two compositions, r²SCAN's search was repeated with about twice the starts and paths. Two, of F and Cl in an O's place, found lower starts and hadn't ended. Of the others' 14 lowest barriers, eight stayed within 0.05 eV, and six fell, by 3 to 23%, so a lower hop is often missed. Converged again in cells four times as large, in r²SCAN at the lower cutoff, 13 barriers moved by 0.06 eV (root mean square; 4% of their mean), and one of them by about 20%. Another, which moves 26 atoms, didn't converge there. At the same structures, 94 r²SCAN barriers, none of them O₂'s, differed in VASP by 0.05 eV (root mean square; 4% of their mean), and the oxide ion's by 9%. Against the RPA at the same structures, 131 barriers of F, Cl, N₂ and the oxide ion differed by 8% in r²SCAN, 4% in HSE06, 5% in DD-PBE0 and 14% in HISS (root mean squares, over their mean of 1.3 eV). These defects' prefactors weren't tested, and nor was the harmonic approximation.", "lab_check": "We know of no measured barrier or rate that is surely this defect's, so these values are unchecked.", "cell": {"atoms": "In24 Ga24 Zn24 O96", "side_Å": 12.94, "film's_density_g/cm³": 5.53}, "site": "cell 2, site 116 (In2GaZn), an O that was chosen at random, apart from its cell's others", "charges": [{"charge": "+1", "start": {"it_is": "a fluoride ion", "its_anions": [{"atom": "F", "its_metals_(and_how_many_O_each_has)": "Zn at 1.99 Å (3 O), Ga at 2.00 Å (3 O), In at 2.41 Å (5 O)", "Bader_charge_e": -0.79}]}, "search": "18 relaxations at neighbouring places, 15 NEBs and 9 saddles, some of which may be the same", "hops": [{"hop": "F moves to another place", "its_move_Å": 3.74, "its_metals": {"kept": "none", "lost": "InGaZn", "gained": "InGa"}, "from_its_site_at_the_start_and_the_end_Å": [0.1, 3.9], "an_O_ends_within_1_Å_of_where_it_was": false, "saddles_on_the_way": 1, "film's_change": {"furthest_move": "F by 3.74 Å", "move_over_0.5_Å": "1 F, 3 Zn, 4 O, 2 In and 1 Ga", "bonds_broken": "1 In–O, 2 Ga–O and 3 Zn–O", "bonds_made": "1 In–O, 3 Ga–O and 3 Zn–O"}, "saddle": {"its_unstable_mode_moves_most": "F", "its_anions": [{"atom": "F", "its_metals_(and_how_many_O_each_has)": "Zn at 2.11 Å (5 O), Zn at 2.42 Å (5 O)", "Bader_charge_e": -0.81}], "atoms_within_3.5_Å_of_the_moving_F_xyz": "F 0.00 0.00 0.00; Zn 0.13 -0.90 1.90; Zn -0.93 2.05 0.87; Ga -2.38 -0.84 0.14; O -2.40 0.92 -0.52; O -1.29 -2.14 0.89; O -1.13 0.71 2.35; O 1.89 -1.74 0.94; In 0.18 -2.81 -0.44; Ga -1.47 1.57 -2.06; O 0.30 1.91 -2.60; Ga 2.87 -0.14 1.53; O 1.69 0.18 2.89; O 1.51 -2.32 -1.92; O -0.94 3.26 -0.73", "imaginary_wavenumber_cm⁻¹": 127}, "end": {"it_is": "a fluoride ion", "its_anions": [{"atom": "F", "its_metals_(and_how_many_O_each_has)": "Ga at 2.00 Å (4 O), In at 2.12 Å (4 O)", "Bader_charge_e": -0.78}]}, "end_over_the_start_eV": {"r²SCAN": 1.71, "HSE06": 1.82, "DD-PBE0": 1.87, "HISS": 2.0, "HSE06, relaxed": 1.82}, "barrier_eV": {"r²SCAN": 2.47, "HSE06": 2.7, "DD-PBE0": 2.8, "HISS": 3.13, "HSE06, relaxed": 2.71}, "barrier's_range_across_methods": {"eV": 0.66, "percent_of_their_mean": 24}, "zero-point_change_eV": -0.11, "rates": {"100 °C": {"prefactor_THz": 330.0, "log10_of_the_rate_per_second": {"r²SCAN": -18.8, "HSE06": -21.9, "DD-PBE0": -23.3, "HISS": -27.7, "HSE06, relaxed": -22.1}, "range_in_decades": 8.9}, "250 °C": {"prefactor_THz": 200.0, "log10_of_the_rate_per_second": {"r²SCAN": -9.5, "HSE06": -11.7, "DD-PBE0": -12.7, "HISS": -15.8, "HSE06, relaxed": -11.8}, "range_in_decades": 6.4}, "400 °C": {"prefactor_THz": 160.0, "log10_of_the_rate_per_second": {"r²SCAN": -4.3, "HSE06": -6.0, "DD-PBE0": -6.8, "HISS": -9.2, "HSE06, relaxed": -6.1}, "range_in_decades": 4.9}}}], "barriers_of_the_other_hops_that_were_found,_in_r²SCAN_at_the_lower_cutoff_eV": [2.62, 2.77, 3.35], "notes": ["r²SCAN's search also met a minimum 0.55 eV under the start, with the defect 2.8 Å away and 4 of the atoms moved by over 0.5 Å."]}], "note_on_the_runs": "A run of rough relaxations has up to four, with the time of all and the steps of the longest.", "run_times": ["rough r²SCAN relaxations of a search, in our DFT code, 5 runs (168 atoms): 343 to 1,953 s each on 4 vCPUs (AMD EPYC, Intel Xeon).", "rough r²SCAN bands, with their saddles and descents, in our DFT code, 15 runs (168 atoms): 231 to 4,810 s each on 4 vCPUs (AMD EPYC, Intel Xeon).", "r²SCAN saddle search and single point, in our DFT code (168 atoms): 289 s on 8 vCPUs (AMD EPYC).", "single points in HSE06, DD-PBE0, HISS, with the search for lower states, in our DFT code, 2 runs (168 atoms): 49 to 55 s each on one H100.", "HSE06 saddle search and single point, in our DFT code (168 atoms): 30 s on one H100.", "r²SCAN relaxation and single point, in our DFT code (168 atoms): 247 s on 8 vCPUs (AMD EPYC).", "HSE06 relaxation and single point, in our DFT code (168 atoms): 28 s on one H100.", "the whole cell's rough r²SCAN force constants, by finite differences, in our DFT code, 2 runs (168 atoms): 206 to 219 s each on one H100."]}